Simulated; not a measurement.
{"material": "amorphous Si₆₁La₂₃Al₁₆ oxide", "family": "silicate, aluminate and oxynitride glasses", "design": {"Al": 16, "Mg": 0, "Sr": 0, "La": 23, "Y": 0, "Sc": 0, "Ta": 0, "Ti": 0, "nitrogen": 0}, "nominal_atomic_percent": {"Si": 21.75, "La": 8.2, "Al": 5.7, "O": 64.35}, "method": "One small cell of this glass, which a learned potential quenched from the melt. r²SCAN in the DFT code relaxed the atoms without spin, in a cell whose volume the potential had set, and HSE06 was run on the result. A gap lies between a cell's highest filled and lowest empty levels at Γ, so tail and defect states count. The formation energy is from the elements' crystals and O₂ and N₂ molecules, with no correction. The quench is many orders of magnitude faster than any real melt's, and the glass has no hydrogen or pores, so a deposited film may be denser or lighter. This composition may crystallise or unmix when it is really melted.", "check_against_measurements": "None of these values has been checked against measurements.", "atoms_in_the_cell": {"Al": 4, "La": 6, "O": 51, "Si": 18}, "shows_crystalline_order": false, "formation_energy_ev_per_atom": -3.115, "r2scan_gap_ev": 4.328, "hse06_gap_ev": 6.018, "relaxation": {"converged": true, "steps": 6, "energy_change_ev": -0.157, "largest_force_left_ev_per_angstrom": 0.05}, "structure_from_the_learned_potential": {"cubic_cell_side_angstrom": 10.523, "positions_angstrom": {"Al": [[7.69, 0.926, 9.431], [10.075, 8.683, 5.293], [7.694, 7.236, 3.081], [8.807, 8.688, 8.571]], "La": [[3.9, 10.146, 0.791], [6.73, 3.676, 5.839], [3.472, 2.085, 4.359], [3.833, 5.871, 10.355], [10.493, 2.367, 5.396], [0.088, 7.737, 1.438]], "O": [[6.42, 7.625, 6.151], [9.297, 10.243, 5.607], [8.241, 10.337, 8.071], [0.184, 8.869, 3.609], [5.49, 9.001, 8.223], [5.046, 8.241, 0.153], [8.883, 2.163, 9.217], [7.965, 10.497, 0.303], [0.718, 2.669, 10.356], [4.043, 8.772, 6.071], [2.206, 2.662, 6.376], [3.341, 6.029, 3.067], [5.983, 1.243, 9.293], [7.554, 7.926, 9.458], [10.092, 10.45, 1.801], [1.993, 9.661, 1.948], [1.148, 0.947, 3.855], [9.289, 4.069, 4.375], [8.725, 5.979, 2.412], [8.578, 7.52, 4.644], [4.958, 4.461, 4.445], [7.949, 5.511, 6.428], [8.271, 8.564, 2.067], [7.801, 0.54, 2.942], [0.749, 1.37, 8.085], [10.35, 8.646, 9.425], [3.402, 1.61, 8.716], [2.003, 4.547, 1.42], [0.596, 5.832, 3.174], [1.909, 7.489, 10.403], [2.342, 8.811, 8.225], [6.517, 10.197, 6.101], [5.426, 6.397, 8.926], [0.771, 6.589, 8.11], [1.209, 8.578, 5.938], [10.072, 3.775, 1.923], [5.261, 3.072, 7.467], [6.31, 2.267, 1.679], [5.221, 10.473, 2.556], [4.792, 3.335, 10.181], [5.865, 1.881, 4.268], [0.041, 3.885, 8.06], [3.721, 2.212, 1.878], [1.956, 3.776, 3.993], [5.035, 4.628, 1.79], [0.124, 5.233, 10.288], [8.204, 1.86, 6.33], [9.038, 7.972, 6.957], [2.63, 0.257, 6.544], [6.053, 6.644, 3.205], [2.405, 4.749, 9.03]], "Si": [[8.025, 0.259, 6.457], [0.883, 5.117, 8.773], [4.908, 2.349, 8.83], [0.799, 10.224, 2.9], [4.945, 3.051, 1.277], [8.473, 10.166, 1.769], [6.276, 1.122, 2.904], [1.223, 7.909, 8.982], [5.943, 7.865, 9.346], [0.607, 3.992, 0.739], [2.043, 5.025, 3.023], [9.695, 4.887, 3.072], [4.932, 5.496, 3.235], [5.584, 8.927, 6.613], [7.943, 7.052, 6.121], [2.301, 1.536, 7.51], [2.528, 9.147, 6.621], [10.407, 2.482, 8.951]]}}, "structure_relaxed_by_dft": {"cubic_cell_side_angstrom": 10.523, "positions_angstrom": {"Al": [[7.642, 0.914, 9.444], [10.074, 8.704, 5.285], [7.682, 7.263, 3.08], [8.813, 8.7, 8.567]], "La": [[4.017, 10.159, 0.808], [6.711, 3.728, 5.894], [3.525, 2.132, 4.378], [3.858, 5.827, 10.305], [10.477, 2.365, 5.314], [0.066, 7.722, 1.412]], "O": [[6.424, 7.639, 6.163], [9.3, 10.275, 5.598], [8.224, 10.347, 8.071], [0.201, 8.885, 3.604], [5.522, 9.014, 8.233], [5.078, 8.229, 0.151], [8.827, 2.165, 9.245], [7.921, 10.5, 0.325], [0.672, 2.648, 10.37], [4.046, 8.799, 6.083], [2.147, 2.638, 6.387], [3.35, 6.006, 3.015], [5.92, 1.197, 9.332], [7.574, 7.918, 9.453], [10.108, 10.428, 1.758], [2.011, 9.66, 1.91], [1.17, 0.942, 3.821], [9.287, 4.124, 4.371], [8.749, 6.031, 2.395], [8.571, 7.552, 4.642], [4.94, 4.434, 4.416], [7.947, 5.545, 6.43], [8.252, 8.602, 2.084], [7.872, 0.607, 2.956], [0.695, 1.361, 8.119], [10.362, 8.64, 9.415], [3.35, 1.613, 8.745], [2.007, 4.481, 1.407], [0.619, 5.84, 3.11], [1.869, 7.409, 10.408], [2.376, 8.691, 8.234], [6.517, 10.217, 6.1], [5.437, 6.405, 8.898], [0.715, 6.554, 8.113], [1.212, 8.579, 5.944], [10.053, 3.774, 1.933], [5.227, 3.033, 7.489], [6.366, 2.28, 1.646], [5.327, 10.489, 2.553], [4.772, 3.319, 10.193], [5.907, 1.922, 4.258], [10.51, 3.864, 8.08], [3.797, 2.235, 1.949], [1.95, 3.797, 3.999], [5.102, 4.651, 1.761], [0.106, 5.209, 10.296], [8.193, 1.882, 6.32], [9.045, 8.001, 6.945], [2.582, 0.227, 6.632], [6.058, 6.633, 3.23], [2.374, 4.713, 8.99]], "Si": [[8.023, 0.284, 6.451], [0.851, 5.084, 8.777], [4.86, 2.324, 8.853], [0.825, 10.22, 2.865], [4.995, 3.07, 1.288], [8.481, 10.195, 1.777], [6.34, 1.177, 2.905], [1.213, 7.848, 8.989], [5.96, 7.859, 9.341], [0.592, 3.977, 0.743], [2.054, 5.004, 2.987], [9.702, 4.909, 3.055], [4.935, 5.476, 3.214], [5.593, 8.944, 6.624], [7.949, 7.076, 6.12], [2.242, 1.533, 7.542], [2.529, 9.122, 6.653], [10.351, 2.47, 8.974]]}}, "run_times": ["a learned potential's quench at 7 K/ps in LAMMPS, 4 melts to a run, 4 runs (401 atoms): 3,659 to 3,731 s each on 4 vCPUs (AMD EPYC).", "a learned potential's quench of 6 small cells in LAMMPS (81 atoms): 297 s on 4 vCPUs (AMD EPYC).", "r²SCAN relaxation, 6 runs (79 to 81 atoms): 24 to 92 s each on 16 vCPUs (AMD EPYC, Intel Xeon).", "r²SCAN single point, 6 runs (79 to 81 atoms): 6 to 9 s each on 16 vCPUs (AMD EPYC).", "HSE06 single point, 6 runs (79 to 81 atoms): 12 to 23 s each on 16 vCPUs (AMD EPYC)."]}